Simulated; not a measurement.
{"material": "I4₁/amd MoB(001) on P4mm PbTiO₃(100)", "family": "metals on semiconductors and insulators", "design": {"substrate": "PbTiO3", "film": "MoB", "fit": 1}, "method": "One abrupt interface between two stoichiometric slabs in vacuum, at 0 K, with the film strained to the substrate. Indices are on the axes of each space group's standard setting. Each crystal was relaxed beforehand in r²SCAN+rVV10 in VASP. The learned potential PET-MAD ranked its faces and endings, and with D3 chose the arrangement, and but for magnetic metals and some other magnets set the film's thinning and inner displacements and each slab's far face, which DFT holds as they are. r²SCAN+rVV10 in our DFT code (PAW, 480 eV, dipole correction) relaxed up to 6 Å on each side of the interface, and the same atoms of each slab alone, for up to three pairs of endings. The values are those of the pair with the highest work of separation less the cost of its two cuts, which is the potential's less what the bare slabs gain in DFT. Band edges are those of the unstrained bulk crystals in HSE06, plus any spin–orbit shift from r²SCAN in VASP, lined up by the atoms' potentials in each slab's middle, and followed to the interface along any field there.", "check_against_measurements": {"summary": "The barriers were compared with published measurements on 249 pairs, whatever face was measured and with a pair's two barriers related by its measured gap, and were 0.45 eV off for electrons and 0.53 for holes (root mean square), with the largest misses on wide gaps. Their differences between two substrates under one metal beat predicting none, though for electrons only narrowly without the gaps of over 5 eV, but those between two metals on one substrate didn't: they were 0.44 eV off against 0.38, though 70% of those measured at 0.2 eV or more had the right sign. The works were compared with those of 62 pairs, mostly from liquid drops on ceramics or glass and then raised by 28% (the median by which the solid metals' calculated surface energies exceed their liquids' measured surface tensions), and were 0.76 J/m² too high on average, most of all on nitrides, SiC and diamond, and their differences were worse than predicting none (1.04 against 0.54 J/m²). The dipole is unchecked. Where two metals' barriers were calculated to differ by 0.65 eV or more, the measured difference was typically a third of that, so a ranking of metals is the calculation's, and may not hold in real contacts. The 25 electron barriers that were calculated at 0.6 eV or less, with 1.5 eV or more for holes, were 0.5 eV too low on average. About a fifth of the library was added after this comparison: most of its magnets, ordered alloys and semimetals, every crystal of over 24 atoms, and those with Pr, Nd or a noble gas. Eleven electron barriers with those metals, seven of them Cr's, were then 0.77 eV off, or 0.43 without Cr on BN, which was 2.2 eV too low. Three more were stopped unfinished.", "properties": {"electron barrier": {"bar": "missed, with an error in a change of substrate of 0.63 eV, against a bar of 0.40 and 1.31 for predicting no change", "least_change_taken_as_resolved": "0.65 eV"}, "hole barrier": {"bar": "missed, with an error in a change of substrate of 0.80 eV, against a bar of 0.40 and 1.71 for predicting no change", "least_change_taken_as_resolved": "0.8 eV"}}, "failed": {"a barrier's change between two metals on one substrate": "an error of 0.44 eV, against a bar of 0.40 and 0.38 for predicting no change", "work of separation": "an error in a change of 1.04 J/m², against a bar of 0.45 and 0.54 for predicting no change"}}, "known_limit": "Against measurements of liquid metals on crystals with a gap, this method's works of separation did worse than predicting no change. They are those of ideal, clean faces, and can be many times the measured ones, above all on diamond, SiC and nitrides.", "warnings": ["Nothing tests how far the two crystals would react in time, or whether this interface could be grown. Other faces, endings or oxygen contents can give very different values."], "caution": "Some of these results are doubtful; see the notes after them.", "substrate": {"formula": "PbTiO3", "space_group": "P4mm", "lattice_lengths_A": [3.895, 3.895, 4.133], "face": "(100)", "cells_in_the_ending": 1, "outer_planes_before_relaxing": "TiO₂, PbO at 1.9 Å", "on_the_relaxed_bare_face": "each element's outermost atom lies at a depth of 0.0 Å for O, 0.2 Å for Ti and 1.8 Å for Pb", "hse06_gap_eV": 2.86, "r2scan_rvv10_gap_without_spin_orbit_coupling_eV": 2.0, "spin_orbit_coupling_included": true, "bare_ionisation_energy_eV": 6.13, "bare_electron_affinity_eV": 3.28}, "film": {"formula": "MoB", "space_group": "I4_1/amd", "lattice_lengths_A": [3.115, 3.115, 16.951], "face": "(001)", "cells_in_the_ending": 1, "outer_planes_before_relaxing": "B, Mo at 0.7 Å, Mo at 2.5 Å", "on_the_relaxed_bare_face": "each element's outermost atom lies at a depth of 0.0 Å for B and 0.4 Å for Mo", "note": "The lattice lengths are the unstrained crystal's, and the bare levels the strained film's.", "bare_work_function_eV": 4.71}, "fit": "8 cells of MoB(001) on 5 of PbTiO₃(100), with [110] along [02-1], in 80.5 Å² and 221 atoms; the film is strained by +4.9% and −1.1% in the plane and −1.2% along its normal", "values": {"electron_barrier_eV": 0.39, "hole_barrier_eV": 2.47, "work_of_separation_J_per_m2": 1.66, "shortest_distance_across_A": 2.09, "interface_dipole_eV": 1.04}, "standard_errors": {"electron_barrier_eV": 0.2, "hole_barrier_eV": 0.2, "interface_dipole_eV": 0.2}, "definitions": {"electron_barrier_eV": "The substrate's conduction edge less the Fermi level.", "hole_barrier_eV": "The Fermi level less the substrate's valence edge.", "work_of_separation_J_per_m2": "The energy to part the interface into two relaxed slabs, with the film still strained.", "shortest_distance_across_A": "The shortest distance between an atom of the substrate and one of the film.", "interface_dipole_eV": "How far joining raises the film's levels against the substrate's, from where a common vacuum level puts them.", "standard_errors": "Rough allowances for tied endings, a field in a slab, charge in r²SCAN's bands or a semimetal's gap on the k-mesh. They aren't statistical, and leave out the method's own error."}, "search": ["the learned potential PET-MAD, with D3's dispersion, relaxed 32 placings of 2 pairs of endings, and has a work of separation of 1.57 J/m² for this one", "PbTiO₃ ends, before relaxing and in one cell of its face, in TiO₂, PbO at 1.9 Å", "MoB ends, before relaxing and in one cell of its face, in B, Mo at 0.7 Å, Mo at 2.5 Å"], "other_endings": ["in the same DFT with PbTiO₃ ending in PbO, TiO₂ at 1.9 Å, which ranks 0.83 J/m² behind: electron barrier 0.80 eV, hole barrier 2.05 eV, dipole +1.63 eV and work of separation 0.84 J/m², with a bare ionisation energy of 5.13 eV for PbTiO₃ and B–O nearest across (its joined cell's furthest atom, of O, moved 1.36 Å; less sure, for a rearranged joined cell and the start of a reaction or of mixing)"], "bonding": "shortest distance across 2.09 Å (Mo–O, the film's atom first); contacts within 1.17 times their covalent radii and 0.7 Å of both atoms' shortest: Mo–O 9.9 per nm² at 2.09–2.21 Å, B–Ti 9.9 per nm² at 2.18–2.83 Å, Mo–Ti 1.2 per nm² at 2.84 Å", "structure": {"cell_A": [[-7.791, 4.133, 0.0], [-3.895, -8.266, 0.0], [0.0, 0.0, 44.8]], "symbols": "Pb O Ti O O Pb O Ti O O Pb O Ti O O Pb O Ti O O Pb O Ti O O Pb O Ti O O Pb O Ti O O Pb O Ti O O Pb O Ti O O Pb O Ti O O Pb O Ti O O Pb O Ti O O Pb O Ti O O Pb O Ti O O Pb O Ti O O Pb O Ti O O Pb O Ti O O Pb O Ti O O Pb O Ti O O Pb O Ti O O Pb O Ti O O Pb O Ti O O Pb O Ti O O Pb O Ti O O Pb O Ti O O B Mo Mo B B Mo Mo B B Mo Mo B B Mo Mo B B Mo Mo B B Mo Mo B B Mo Mo B B Mo Mo B B Mo Mo B B Mo Mo B B Mo Mo B B Mo Mo B B Mo Mo B B Mo Mo B B Mo Mo B B Mo Mo B B Mo Mo B B Mo Mo B B Mo Mo B B Mo Mo B B Mo Mo B B Mo Mo B B Mo Mo B B Mo Mo B", "substrate_atoms": 125, "positions_from_the_learned_potential_A": [[-7.78, -4.31, 7.16], [-5.85, -1.55, 7.14], [-5.84, -1.92, 8.99], [-5.85, -3.69, 9.0], [-7.79, -1.55, 9.02], [-7.78, -4.15, 11.02], [-5.85, -1.57, 11.0], [-5.84, -1.9, 12.93], [-5.84, -3.69, 12.93], [-7.79, -1.59, 12.93], [-7.79, -4.12, 14.88], [-5.84, -1.59, 14.88], [-5.84, -1.9, 16.83], [-5.84, -3.69, 16.83], [-7.79, -1.59, 16.83], [-7.79, -4.12, 18.77], [-5.84, -1.59, 18.77], [-5.81, -1.89, 20.73], [-5.84, -3.66, 20.74], [-7.78, -1.63, 20.83], [-7.77, -3.91, 22.5], [-5.58, -1.44, 22.67], [-5.84, -1.38, 24.62], [-5.81, -3.15, 24.93], [-7.69, -1.69, 24.01], [-7.78, -0.17, 7.16], [-5.85, 2.58, 7.14], [-5.84, 2.21, 8.99], [-5.85, 0.44, 9.0], [-7.79, 2.58, 9.02], [-7.78, -0.01, 11.02], [-5.85, 2.56, 11.0], [-5.84, 2.23, 12.93], [-5.84, 0.44, 12.93], [-7.79, 2.54, 12.93], [-7.79, 0.02, 14.88], [-5.84, 2.54, 14.88], [-5.84, 2.23, 16.83], [-5.84, 0.44, 16.83], [-7.79, 2.54, 16.83], [-7.79, 0.02, 18.77], [-5.84, 2.54, 18.77], [-5.86, 2.28, 20.68], [-5.85, 0.48, 20.68], [-7.81, 2.55, 20.68], [-7.79, 0.2, 22.58], [-5.87, 2.51, 22.69], [-5.91, 2.4, 24.67], [-6.61, 0.55, 24.78], [-7.69, 3.17, 24.8], [-3.89, -4.31, 7.16], [-1.95, -1.55, 7.14], [-1.94, -1.92, 8.99], [-1.95, -3.69, 9.0], [-3.9, -1.55, 9.02], [-3.89, -4.15, 11.02], [-1.95, -1.57, 11.0], [-1.95, -1.9, 12.93], [-1.95, -3.69, 12.93], [-3.9, -1.59, 12.93], [-3.9, -4.12, 14.88], [-1.95, -1.59, 14.88], [-1.95, -1.9, 16.83], [-1.95, -3.69, 16.83], [-3.9, -1.59, 16.83], [-3.9, -4.12, 18.77], [-1.95, -1.59, 18.77], [-1.95, -2.0, 20.72], [-1.94, -3.78, 20.66], [-3.83, -1.57, 20.69], [-3.94, -3.94, 23.52], [-1.78, -2.0, 22.71], [-1.77, -1.44, 24.5], [-2.11, -4.44, 24.89], [-3.58, -1.69, 24.81], [-3.89, -0.17, 7.16], [-5.85, -5.68, 7.14], [-5.84, -6.05, 8.99], [-1.95, 0.44, 9.0], [-7.79, -5.69, 9.02], [-3.89, -0.01, 11.02], [-5.85, -5.71, 11.0], [-5.84, -6.04, 12.93], [-1.95, 0.44, 12.93], [-7.79, -5.72, 12.93], [-3.9, 0.02, 14.88], [-5.84, -5.72, 14.88], [-5.84, -6.04, 16.83], [-1.95, 0.44, 16.83], [-7.79, -5.72, 16.83], [-3.9, 0.02, 18.77], [-5.84, -5.72, 18.77], [-5.81, -5.94, 20.72], [-1.95, 0.53, 20.83], [-7.82, -5.7, 20.68], [-3.94, 0.26, 22.35], [-6.09, -5.6, 22.73], [-6.18, -6.29, 24.5], [-1.96, 0.3, 23.88], [-4.14, 1.61, 24.83], [-7.78, 3.96, 7.16], [-9.74, -1.55, 7.14], [-9.73, -1.92, 8.99], [-9.74, -3.69, 9.0], [-3.9, -5.69, 9.02], [-7.78, 4.12, 11.02], [-9.74, -1.57, 11.0], [-9.74, -1.9, 12.93], [-9.74, -3.69, 12.93], [-3.9, -5.72, 12.93], [-3.9, -8.25, 14.88], [-9.74, -1.59, 14.88], [-9.74, -1.9, 16.83], [-9.74, -3.69, 16.83], [-3.9, -5.72, 16.83], [-3.9, -8.25, 18.77], [-9.74, -1.59, 18.77], [-9.78, -1.86, 20.74], [-9.75, -3.68, 20.65], [-3.92, -5.77, 20.71], [-11.58, -3.9, 22.47], [-9.95, -1.92, 22.71], [-9.36, -2.04, 24.56], [-9.05, -4.0, 24.78], [-4.51, -5.74, 24.93], [-7.86, -1.71, 37.66], [-6.89, 0.35, 37.34], [-7.86, -1.72, 35.45], [-6.89, 0.35, 34.84], [-8.35, -0.17, 33.77], [-7.38, 1.9, 33.08], [-8.35, -0.17, 31.32], [-7.39, 1.9, 30.65], [-9.8, -0.68, 29.59], [-8.85, 1.4, 28.92], [-9.79, -0.59, 26.97], [-8.88, 1.44, 26.7], [-3.97, -3.78, 37.66], [-2.99, -1.72, 37.34], [-3.97, -3.79, 35.45], [-3.0, -1.72, 34.84], [-4.46, -2.24, 33.77], [-3.48, -0.17, 33.08], [-4.46, -2.21, 31.33], [-3.48, -0.16, 30.62], [-5.93, -2.76, 29.59], [-4.96, -0.68, 28.94], [-5.93, -2.87, 27.01], [-5.01, -0.71, 26.78], [-4.94, -0.68, 37.66], [-3.97, 1.38, 37.34], [-4.94, -0.69, 35.45], [-3.97, 1.38, 34.84], [-5.43, 0.86, 33.77], [-8.35, -5.33, 33.08], [-5.43, 0.86, 31.33], [-8.35, -5.33, 30.66], [-6.91, 0.35, 29.58], [-5.92, 2.42, 28.98], [-6.88, 0.38, 26.9], [-5.92, 2.42, 26.89], [-5.91, 2.42, 37.66], [-8.84, -3.78, 37.34], [-5.92, 2.41, 35.45], [-8.84, -3.79, 34.84], [-10.3, -4.3, 33.77], [-9.33, -2.23, 33.08], [-10.3, -4.29, 31.33], [-9.32, -2.23, 30.62], [-7.87, 3.46, 29.58], [-10.77, -2.75, 28.92], [-7.87, 3.44, 26.93], [-10.73, -2.72, 26.73], [-8.84, 1.39, 37.66], [-7.86, 3.45, 37.34], [-8.84, 1.38, 35.45], [-7.87, 3.45, 34.84], [-1.54, -1.2, 33.77], [-4.46, -7.4, 33.08], [-1.54, -1.18, 31.32], [-4.46, -7.4, 30.61], [-3.0, -1.71, 29.58], [-2.02, 0.35, 28.88], [-3.1, -1.72, 26.97], [-2.02, 0.35, 26.64], [-2.02, 0.35, 37.66], [-4.94, -5.85, 37.34], [-2.02, 0.35, 35.45], [-4.94, -5.85, 34.84], [-6.41, -6.37, 33.77], [-5.43, -4.3, 33.08], [-6.4, -6.39, 31.32], [-5.44, -4.31, 30.67], [-3.97, 1.37, 29.59], [-6.89, -4.84, 28.94], [-3.95, 1.42, 26.95], [-6.86, -4.87, 26.74], [-6.89, -4.81, 37.66], [-5.91, -2.75, 37.34], [-6.89, -4.82, 35.45], [-5.92, -2.75, 34.84], [-7.38, -3.27, 33.77], [-6.4, -1.2, 33.08], [-7.38, -3.26, 31.33], [-6.42, -1.2, 30.63], [-8.83, -3.78, 29.59], [-7.87, -1.72, 28.89], [-8.84, -3.8, 26.91], [-7.86, -1.72, 26.64], [-10.78, -2.75, 37.66], [-9.81, -0.68, 37.34], [-10.79, -2.75, 35.45], [-9.81, -0.69, 34.84], [-3.48, -5.33, 33.77], [-2.51, -3.27, 33.08], [-3.47, -5.35, 31.33], [-2.5, -3.26, 30.66], [-4.94, -5.87, 29.59], [-3.97, -3.79, 29.01], [-4.85, -5.84, 27.0], [-3.96, -3.78, 26.88]], "relaxed_positions_A": [[-7.78, -4.31, 7.16], [-5.85, -1.55, 7.14], [-5.84, -1.92, 8.99], [-5.85, -3.69, 9.0], [-7.79, -1.55, 9.02], [-7.78, -4.15, 11.02], [-5.85, -1.57, 11.0], [-5.84, -1.9, 12.93], [-5.84, -3.69, 12.93], [-7.79, -1.59, 12.93], [-7.79, -4.12, 14.88], [-5.84, -1.59, 14.88], [-5.84, -1.9, 16.83], [-5.84, -3.69, 16.83], [-7.79, -1.59, 16.83], [-7.79, -4.12, 18.77], [-5.84, -1.59, 18.77], [-5.81, -1.89, 20.74], [-5.84, -3.67, 20.74], [-7.77, -1.64, 20.83], [-7.78, -3.93, 22.52], [-5.55, -1.46, 22.67], [-5.81, -1.37, 24.59], [-5.82, -3.11, 24.96], [-7.66, -1.69, 23.94], [-7.78, -0.17, 7.16], [-5.85, 2.58, 7.14], [-5.84, 2.21, 8.99], [-5.85, 0.44, 9.0], [-7.79, 2.58, 9.02], [-7.78, -0.01, 11.02], [-5.85, 2.56, 11.0], [-5.84, 2.23, 12.93], [-5.84, 0.44, 12.93], [-7.79, 2.54, 12.93], [-7.79, 0.02, 14.88], [-5.84, 2.54, 14.88], [-5.84, 2.23, 16.83], [-5.84, 0.44, 16.83], [-7.79, 2.54, 16.83], [-7.79, 0.02, 18.77], [-5.84, 2.54, 18.77], [-5.85, 2.28, 20.7], [-5.86, 0.47, 20.68], [-7.81, 2.55, 20.68], [-7.78, 0.23, 22.59], [-5.87, 2.5, 22.7], [-5.91, 2.4, 24.73], [-6.61, 0.54, 24.79], [-7.7, 3.15, 24.8], [-3.89, -4.31, 7.16], [-1.95, -1.55, 7.14], [-1.94, -1.92, 8.99], [-1.95, -3.69, 9.0], [-3.9, -1.55, 9.02], [-3.89, -4.15, 11.02], [-1.95, -1.57, 11.0], [-1.95, -1.9, 12.93], [-1.95, -3.69, 12.93], [-3.9, -1.59, 12.93], [-3.9, -4.12, 14.88], [-1.95, -1.59, 14.88], [-1.95, -1.9, 16.83], [-1.95, -3.69, 16.83], [-3.9, -1.59, 16.83], [-3.9, -4.12, 18.77], [-1.95, -1.59, 18.77], [-1.95, -2.0, 20.72], [-1.92, -3.77, 20.66], [-3.83, -1.57, 20.68], [-3.94, -3.94, 23.56], [-1.79, -2.02, 22.72], [-1.77, -1.43, 24.5], [-2.13, -4.5, 24.91], [-3.56, -1.72, 24.83], [-3.89, -0.17, 7.16], [-5.85, -5.68, 7.14], [-5.84, -6.05, 8.99], [-1.95, 0.44, 9.0], [-7.79, -5.69, 9.02], [-3.89, -0.01, 11.02], [-5.85, -5.71, 11.0], [-5.84, -6.04, 12.93], [-1.95, 0.44, 12.93], [-7.79, -5.72, 12.93], [-3.9, 0.02, 14.88], [-5.84, -5.72, 14.88], [-5.84, -6.04, 16.83], [-1.95, 0.44, 16.83], [-7.79, -5.72, 16.83], [-3.9, 0.02, 18.77], [-5.84, -5.72, 18.77], [-5.79, -5.94, 20.72], [-1.95, 0.52, 20.84], [-7.82, -5.72, 20.68], [-3.94, 0.28, 22.35], [-6.07, -5.61, 22.72], [-6.2, -6.32, 24.47], [-1.96, 0.28, 23.83], [-4.14, 1.61, 24.84], [-7.78, 3.96, 7.16], [-9.74, -1.55, 7.14], [-9.73, -1.92, 8.99], [-9.74, -3.69, 9.0], [-3.9, -5.69, 9.02], [-7.78, 4.12, 11.02], [-9.74, -1.57, 11.0], [-9.74, -1.9, 12.93], [-9.74, -3.69, 12.93], [-3.9, -5.72, 12.93], [-3.9, -8.25, 14.88], [-9.74, -1.59, 14.88], [-9.74, -1.9, 16.83], [-9.74, -3.69, 16.83], [-3.9, -5.72, 16.83], [-3.9, -8.25, 18.77], [-9.74, -1.59, 18.77], [-9.76, -1.86, 20.74], [-9.74, -3.68, 20.65], [-3.92, -5.77, 20.7], [-11.56, -3.91, 22.5], [-9.94, -1.92, 22.71], [-9.3, -2.05, 24.53], [-9.07, -3.99, 24.79], [-4.59, -5.71, 24.97], [-7.88, -1.72, 37.68], [-6.91, 0.35, 37.37], [-7.88, -1.72, 35.47], [-6.91, 0.34, 34.87], [-8.37, -0.17, 33.8], [-7.4, 1.89, 33.11], [-8.37, -0.18, 31.35], [-7.41, 1.89, 30.65], [-9.82, -0.69, 29.61], [-8.87, 1.39, 28.93], [-9.82, -0.62, 27.0], [-8.89, 1.41, 26.73], [-3.98, -3.78, 37.68], [-3.01, -1.72, 37.37], [-3.99, -3.79, 35.47], [-3.01, -1.72, 34.87], [-4.48, -2.24, 33.8], [-3.5, -0.17, 33.11], [-4.47, -2.23, 31.36], [-3.5, -0.17, 30.63], [-5.94, -2.76, 29.61], [-4.97, -0.69, 28.94], [-5.95, -2.84, 27.04], [-5.0, -0.7, 26.79], [-4.96, -0.68, 37.68], [-3.98, 1.38, 37.37], [-4.96, -0.69, 35.47], [-3.99, 1.38, 34.87], [-5.45, 0.86, 33.8], [-8.37, -5.34, 33.11], [-5.45, 0.85, 31.36], [-8.37, -5.34, 30.66], [-6.92, 0.34, 29.6], [-5.94, 2.41, 28.98], [-6.89, 0.37, 26.94], [-5.93, 2.41, 26.91], [-5.93, 2.42, 37.68], [-8.85, -3.79, 37.37], [-5.93, 2.41, 35.47], [-8.86, -3.79, 34.87], [-10.32, -4.31, 33.8], [-9.34, -2.24, 33.11], [-10.32, -4.3, 31.36], [-9.34, -2.24, 30.64], [-7.89, 3.45, 29.6], [-10.79, -2.75, 28.95], [-7.89, 3.43, 26.96], [-10.78, -2.74, 26.77], [-8.85, 1.38, 37.68], [-7.88, 3.44, 37.37], [-8.86, 1.38, 35.47], [-7.88, 3.44, 34.87], [-1.55, -1.21, 33.8], [-4.47, -7.4, 33.11], [-1.56, -1.19, 31.35], [-4.48, -7.41, 30.63], [-3.02, -1.72, 29.6], [-2.04, 0.34, 28.91], [-3.09, -1.72, 26.99], [-2.04, 0.34, 26.69], [-2.04, 0.35, 37.68], [-4.96, -5.85, 37.37], [-2.04, 0.34, 35.47], [-4.96, -5.86, 34.87], [-6.42, -6.37, 33.8], [-5.45, -4.3, 33.11], [-6.42, -6.39, 31.35], [-5.46, -4.31, 30.67], [-3.98, 1.37, 29.61], [-6.91, -4.84, 28.96], [-3.97, 1.4, 26.98], [-6.89, -4.84, 26.78], [-6.91, -4.82, 37.68], [-5.93, -2.75, 37.37], [-6.91, -4.82, 35.47], [-5.94, -2.76, 34.87], [-7.4, -3.27, 33.8], [-6.42, -1.21, 33.11], [-7.4, -3.26, 31.36], [-6.43, -1.21, 30.64], [-8.85, -3.78, 29.61], [-7.89, -1.72, 28.92], [-8.87, -3.8, 26.95], [-7.88, -1.73, 26.71], [-10.8, -2.75, 37.68], [-9.83, -0.69, 37.37], [-10.8, -2.76, 35.47], [-9.83, -0.69, 34.87], [-3.5, -5.34, 33.8], [-2.53, -3.27, 33.11], [-3.5, -5.35, 31.36], [-2.52, -3.27, 30.66], [-4.96, -5.86, 29.61], [-3.99, -3.79, 29.01], [-4.89, -5.84, 27.03], [-3.98, -3.79, 26.89]], "largest_force_eV_per_A": 0.04}, "notes_on_the_results": {"warnings": ["The Fermi level has reached r²SCAN's own conduction band, whose carriers hold it back, so the barriers are less sure. The edges are read just behind the relaxed atoms.", "The crystals have begun to react or mix, and the values include that. These atoms have lost at least half of their shortest bonds to their own crystal, and are bonded to the other: 1 O of PbTiO₃ (from Ti to Mo)."]}, "run_times": ["structure search with the learned potential PET-MAD and D3 (221 atoms): 521 s on 16 vCPUs (Intel Xeon).", "r²SCAN+rVV10 potentials and edges of a bulk crystal in our DFT code (5 atoms): 4 s on 16 vCPUs (AMD EPYC).", "HSE06 band edges of a bulk crystal in our DFT code (5 atoms): 10 s on 16 vCPUs (AMD EPYC).", "r²SCAN+rVV10 relaxation of a slab in our DFT code, 5 runs (96 to 221 atoms): 61 to 493 s each on 16 vCPUs (AMD EPYC, Intel Xeon).", "r²SCAN+rVV10 single point of a slab in our DFT code, 2 runs (221 atoms): 304 to 370 s each on 60 vCPUs (Intel Xeon).", "r²SCAN+rVV10 single point of a slab in our DFT code, 3 runs (96 to 125 atoms): 94 to 187 s each on 16 vCPUs (AMD EPYC, Intel Xeon)."]}